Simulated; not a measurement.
{"subject": "Diffusion of Al along the Σ13 (510)[001] symmetric tilt boundary of Cu (fcc)", "series": ["Solutes and the host's own atoms diffusing along the Σ13 (510)[001] symmetric tilt boundary of Cu (fcc), in which the moving element changes", "Diffusion of Al along grain boundaries of Cu (fcc), in which the boundary changes", "Diffusion of Al along the Σ13 (510)[001] symmetric tilt boundary of metals, in which the host changes"], "method": "Plane-wave PAW r²SCAN, at a cutoff of 450 eV, with no spin–orbit coupling, zero-point energy, tunnelling or entropy. The periodic cell has 204 sites and one defect, 9.1 Å from its images. Its size is fixed, as are the atoms at its second boundary, 12.1 Å away. The perfect crystal's cell has 108 sites, and meshes that are about as dense. A learned potential proposed the defect's forms and the hops between them, some of several atoms at once, within about 4.5 Å of the boundary. An optimiser of ours then relaxed on r²SCAN's forces the forms that might be lowest, and the forms and saddles of the lowest routes, aiming at 0.03 eV/Å, on 4 k-points and with a Gaussian smearing of 0.25 eV. Those runs had no spin. It passed by those of the host's hops that the potential, corrected by the case's DFT results, put about 0.3 eV or more under their route's top. Hops in which atoms pass from site to site in a ring round the cell were left out. Each relaxed hop was traced from end to end, in steps that move no atom by more than about 1 Å, so a short one may have no points but its ends and its top. No frequencies were calculated. Each energy is a single point on 25 k-points, with a search for lower electronic states, extrapolated from a smearing of 0.15 eV. There the program solves a few k-points and interpolates to the rest, and the search's trials take a coarser mesh. The other methods are such single points on r²SCAN's deciding structures, on 25 k-points, scaled to their own volume of Cu: PBEsol (360 eV, lengths × 0.9964) and RPBE (360 eV, lengths × 1.0269). Lengths, charges and moments are r²SCAN's. A route is a chain of hops that carries Al on without end, at least partly along the named direction, and its migration barrier is its highest point over that defect's lowest form. A guest and its vacancy or extra atom travel together, within about half the cell's width, so routes on which they part are left out. Each activation energy counts from the lowest state in its own cell, so where the boundary binds the mover it can have a higher one than the crystal and still carry more. An activation energy adds the cost of forming that defect from the lowest state of Al in the same cell, with the host's atoms taken from or given to the perfect crystal.", "known_errors": "In random cases without a gap, a second search, twice as hard and on another potential, changed the easiest direction's value by 0.03 eV on average (2% of the mean value), and by over 0.1 eV in 4 of 32, and the other direction's by 0.02 eV on average (1% of the mean value), and by over 0.1 eV in 3 of 32. In tests, mostly of metals' grain boundaries, a new search in a cell of about twice the area changed the easiest direction's value by 0.15 eV on average (8% of the mean value), and by over 0.1 eV in 7 of 12, and the other direction's by 0.13 eV on average (6% of the mean value), and by over 0.1 eV in 3 of 11. One ordered boundary or interface at 0 K isn't a real one, which is more disordered and has many routes.", "lab_check": "This sort missed its lab check, of activation energies in metals. Differences between guests in one metal were off by 0.41 eV, or 148% of their measured size. Differences between metals' self-diffusion were off by 0.50 eV, or 54% of their measured size. Most guests' measurements are of the triple product, which includes segregation, and were compared with the route's top over the guest in the perfect crystal. The median of three of our higher-energy boundaries stood for a polycrystal. Each was taken in its easiest direction, though a real polycrystal needs the harder ones too.", "clean_boundary": {"method": "r²SCAN", "crystal": "fcc", "sigma": 13, "disorientation_deg": 22.62, "energy_J_m2": 0.942, "excess_volume_A": 0.22, "work_of_separation_J_m2": 2.78, "roomiest_hole_radius_A": 2.04, "roomiest_hole_radius_in_the_bulk_A": 1.79, "repeat_in_coincidence_cells": 1, "found_by": "A search of 1,031 trials on interatomic potentials, ranked by the learned PET-MAD, varied the grains' slide, the boundary's number of atoms and its repeat, at the crystal's composition. r²SCAN relaxed the lowest candidates, and this is the lowest of those that ended soundly, or the simplest that ties with it. Another form lies within 3% of its energy."}, "in_the_perfect_crystal": [{"defect": "Al on a site", "searched": {"PET-MAD": {"starts": 5, "forms": 1}, "r²SCAN": {"forms": 1}}, "forms": [{"form": "A", "Al": {"neighbours_A": {"Cu": [2.54, 2.54, 2.54, 2.54, 2.54, 2.54, 2.54, 2.55, 2.55, 2.55, 2.55, 2.55]}, "next_atom_beyond_those_A": 3.58, "Voronoi_volume_A3": 11.7, "from_the_nearest_Cu_site_A": 0.0, "Bader_charge_e": 1.75}, "over_the_lowest_form_eV": {"r²SCAN": 0.0}}], "lowest_form_over_the_lowest_state_of_Al_here_eV": {"r²SCAN": 0.0, "PBEsol": 0.0, "RPBE": 0.0}}, {"defect": "Al in place of Cu, with one Cu vacancy", "searched": {"PET-MAD": {"starts": 20, "forms": 8, "paths": 22}, "r²SCAN": {"forms": 8, "paths": 2, "further_tops_looked_at": 5}}, "forms": [{"form": "A", "Al": {"neighbours_A": {"Cu": [2.51, 2.51, 2.51, 2.51, 2.53, 2.53, 2.57, 2.57, 2.57, 2.57, 2.6]}, "next_atom_beyond_those_A": 3.49, "Voronoi_volume_A3": 12.6, "from_the_nearest_Cu_site_A": 0.07, "Bader_charge_e": 1.7}, "emptiest_Cu_site_before_it_was_emptied": {"neighbours_A": {"Cu": [2.53, 2.53, 2.53, 2.53, 2.53, 2.53, 2.53, 2.53, 2.53, 2.53, 2.53, 2.53]}, "next_atom_beyond_those_A": 3.58, "Voronoi_volume_A3": 11.4}, "nearest_atom_to_that_site_now_A": 2.46, "Al_to_that_A": 2.46, "over_the_lowest_form_eV": {"r²SCAN": 0.0}}, {"form": "B", "Al": {"neighbours_A": {"Cu": [2.54, 2.54, 2.54, 2.54, 2.54, 2.54, 2.54, 2.54, 2.55, 2.55, 2.55, 2.55]}, "next_atom_beyond_those_A": 3.58, "Voronoi_volume_A3": 11.6, "from_the_nearest_Cu_site_A": 0.02, "Bader_charge_e": 1.76}, "emptiest_Cu_site_before_it_was_emptied": {"neighbours_A": {"Cu": [2.53, 2.53, 2.53, 2.53, 2.53, 2.53, 2.53, 2.53, 2.53, 2.53, 2.53, 2.53]}, "next_atom_beyond_those_A": 3.58, "Voronoi_volume_A3": 11.4}, "nearest_atom_to_that_site_now_A": 2.49, "Al_to_that_A": 3.56, "over_the_lowest_form_eV": {"r²SCAN": 0.02}}], "lowest_form_over_the_lowest_state_of_Al_here_eV": {"r²SCAN": 1.13, "PBEsol": 1.2, "RPBE": 0.98}, "main_hops": [{"hop": 1, "between_forms": ["A", "A"], "atoms_that_move_A": [["Al", 2.38]], "Al_at_the_top": {"neighbours_A": {"Cu": [2.35, 2.35, 2.35, 2.35, 2.73, 2.73, 2.73, 2.73]}, "next_atom_beyond_those_A": 3.31, "Voronoi_volume_A3": 14.5, "Bader_charge_e": 1.72}, "top_over_its_two_ends_eV": {"r²SCAN": [0.68, 0.68]}, "top_over_the_lowest_form_eV": {"r²SCAN": 0.68}}, {"hop": 2, "between_forms": ["A", "B"], "atoms_that_move_A": [["Cu", 2.46]], "Cu_at_the_top": {"neighbours_A": {"Cu": [2.33, 2.34, 2.35, 2.35, 2.7, 2.72, 2.74], "Al": [2.7]}, "next_atom_beyond_those_A": 3.3, "Voronoi_volume_A3": 14.4, "Bader_charge_e": 0.02}, "top_over_its_two_ends_eV": {"r²SCAN": [0.76, 0.74]}, "top_over_the_lowest_form_eV": {"r²SCAN": 0.76}}], "lowest_route_in_any_direction": {"hops_in_a_repeat": 7, "repeat_A": 2.53, "highest_hop": 2, "migration_barrier_eV": {"r²SCAN": 0.76, "PBEsol": 0.78, "RPBE": 0.65}}}, {"defect": "Al as an interstitial, or on a site beside an interstitial Cu atom", "not_calculated": "The learned potential put this defect's forms, and any routes that it found, over 1 eV above another's."}], "at_the_boundary": [{"defect": "Al on a site", "searched": {"PET-MAD": {"starts": 31, "forms": 15}, "r²SCAN": {"forms": 3}}, "forms": [{"form": "A", "Al": {"height_A": 0.0, "neighbours_A": {"Cu": [2.59, 2.59, 2.66, 2.67, 2.67, 2.67, 2.84, 2.84, 2.92, 2.92, 2.93, 2.93, 3.0, 3.01]}, "next_atom_beyond_those_A": 3.59, "Voronoi_volume_A3": 14.8, "from_the_nearest_Cu_site_A": 0.01, "Bader_charge_e": 1.3}, "over_the_lowest_form_eV": {"r²SCAN": 0.0}}, {"form": "B", "Al": {"height_A": 0.0, "neighbours_A": {"Cu": [2.6, 2.6, 2.6, 2.6, 2.61, 2.62, 2.64, 2.64, 2.64, 2.64, 2.7, 2.7]}, "next_atom_beyond_those_A": 3.57, "Voronoi_volume_A3": 13.0, "from_the_nearest_Cu_site_A": 0.03, "Bader_charge_e": 1.42}, "over_the_lowest_form_eV": {"r²SCAN": 0.06}}], "lowest_form_over_the_lowest_state_of_Al_here_eV": {"r²SCAN": 0.0, "PBEsol": 0.0, "RPBE": 0.0}}, {"defect": "Al in place of Cu, with one Cu vacancy", "searched": {"PET-MAD": {"starts": 292, "forms": 273, "paths": 415}, "r²SCAN": {"forms": 21, "paths": 13, "further_tops_looked_at": 9}}, "forms": [{"form": "A", "Al": {"height_A": 0.0, "neighbours_A": {"Cu": [2.59, 2.59, 2.64, 2.65, 2.66, 2.66, 2.84, 2.84, 2.9, 2.9, 2.91, 2.92, 2.99, 3.0]}, "next_atom_beyond_those_A": 3.56, "Voronoi_volume_A3": 14.7, "from_the_nearest_Cu_site_A": 0.01, "Bader_charge_e": 1.33}, "emptiest_Cu_site_before_it_was_emptied": {"height_A": 0.0, "neighbours_A": {"Cu": [2.37, 2.37, 2.37, 2.37, 2.38, 2.38, 2.41, 2.41, 2.51, 2.51]}, "next_atom_beyond_those_A": 3.21, "Voronoi_volume_A3": 10.6}, "nearest_atom_to_that_site_now_A": 2.16, "Al_to_that_A": 4.08, "over_the_lowest_form_eV": {"r²SCAN": 0.0}}, {"form": "B", "Al": {"height_A": 0.0, "neighbours_A": {"Cu": [2.59, 2.59, 2.59, 2.59, 2.61, 2.62, 2.62, 2.62, 2.62, 2.62, 2.66, 2.66]}, "next_atom_beyond_those_A": 3.59, "Voronoi_volume_A3": 12.7, "from_the_nearest_Cu_site_A": 0.02, "Bader_charge_e": 1.48}, "emptiest_Cu_site_before_it_was_emptied": {"height_A": 0.0, "neighbours_A": {"Cu": [2.37, 2.37, 2.37, 2.37, 2.38, 2.38, 2.41, 2.41, 2.51, 2.51]}, "next_atom_beyond_those_A": 3.21, "Voronoi_volume_A3": 10.6}, "nearest_atom_to_that_site_now_A": 2.16, "Al_to_that_A": 3.61, "over_the_lowest_form_eV": {"r²SCAN": 0.04}}, {"form": "C", "Al": {"height_A": 1.08, "neighbours_A": {"Cu": [2.31, 2.35, 2.4, 2.4, 2.5, 2.56, 2.56, 2.59, 2.64]}, "next_atom_beyond_those_A": 3.37, "Voronoi_volume_A3": 12.5, "from_the_nearest_Cu_site_A": 0.24, "Bader_charge_e": 1.68}, "emptiest_Cu_site_before_it_was_emptied": {"height_A": 1.52, "neighbours_A": {"Cu": [2.37, 2.37, 2.44, 2.44, 2.49, 2.49, 2.56, 2.56, 2.57, 2.63, 2.63]}, "next_atom_beyond_those_A": 3.04, "Voronoi_volume_A3": 11.7}, "nearest_atom_to_that_site_now_A": 1.9, "Al_to_that_A": 2.8, "over_the_lowest_form_eV": {"r²SCAN": 0.54}}, {"form": "D", "Al": {"height_A": 0.74, "neighbours_A": {"Cu": [2.33, 2.34, 2.43, 2.44, 2.48, 2.52, 2.58, 2.68, 2.7, 2.74]}, "next_atom_beyond_those_A": 3.08, "Voronoi_volume_A3": 12.5, "from_the_nearest_Cu_site_A": 1.5, "Bader_charge_e": 1.78}, "emptiest_Cu_site_before_it_was_emptied": {"height_A": 1.16, "neighbours_A": {"Cu": [2.31, 2.36, 2.41, 2.42, 2.42, 2.5, 2.56, 2.56, 2.65, 2.65]}, "next_atom_beyond_those_A": 3.36, "Voronoi_volume_A3": 11.9}, "nearest_atom_to_that_site_now_A": 1.6, "Al_to_that_A": 1.73, "host_atoms_well_off_their_sites": 1, "over_the_lowest_form_eV": {"r²SCAN": 0.56}}, {"form": "E", "Al": {"height_A": 3.07, "neighbours_A": {"Cu": [2.46, 2.47, 2.47, 2.51, 2.53, 2.53, 2.53, 2.54, 2.61, 2.68, 2.69, 2.94]}, "next_atom_beyond_those_A": 3.48, "Voronoi_volume_A3": 12.4, "from_the_nearest_Cu_site_A": 0.1, "Bader_charge_e": 1.75}, "emptiest_Cu_site_before_it_was_emptied": {"height_A": 1.77, "neighbours_A": {"Cu": [2.38, 2.44, 2.49, 2.49, 2.51, 2.51, 2.52, 2.52, 2.61, 2.63, 2.63, 2.67]}, "next_atom_beyond_those_A": 3.35, "Voronoi_volume_A3": 11.4}, "nearest_atom_to_that_site_now_A": 2.11, "Al_to_that_A": 2.51, "over_the_lowest_form_eV": {"r²SCAN": 0.86}}, {"form": "F", "Al": {"height_A": 1.8, "neighbours_A": {"Cu": [2.42, 2.44, 2.52, 2.52, 2.52, 2.52, 2.53, 2.54, 2.59, 2.59, 2.69]}, "next_atom_beyond_those_A": 3.33, "Voronoi_volume_A3": 12.2, "from_the_nearest_Cu_site_A": 0.03, "Bader_charge_e": 1.76}, "emptiest_Cu_site_before_it_was_emptied": {"height_A": 3.15, "neighbours_A": {"Cu": [2.44, 2.44, 2.48, 2.48, 2.5, 2.5, 2.53, 2.57, 2.57, 2.61, 2.62, 2.62]}, "next_atom_beyond_those_A": 3.21, "Voronoi_volume_A3": 11.4}, "nearest_atom_to_that_site_now_A": 2.31, "Al_to_that_A": 2.6, "over_the_lowest_form_eV": {"r²SCAN": 0.97}}], "lowest_form_over_the_lowest_state_of_Al_here_eV": {"r²SCAN": 0.31, "PBEsol": 0.33, "RPBE": 0.25}, "main_hops": [{"hop": 1, "between_forms": ["one that isn't listed", "one that isn't listed"], "atoms_that_move_A": [["Cu", 2.12]], "Cu_at_the_top": {"height_A": 0.57, "neighbours_A": {"Cu": [2.26, 2.28, 2.29, 2.46, 2.53, 2.57], "Al": [2.48]}, "next_atom_beyond_those_A": 3.07, "Voronoi_volume_A3": 13.2, "Bader_charge_e": -0.22}, "top_over_the_lowest_form_eV": {"r²SCAN": 0.77}}, {"hop": 2, "between_forms": ["C", "D"], "atoms_that_move_A": [["Al", 1.92], ["Cu", 0.97]], "Al_at_the_top": {"height_A": 1.0, "neighbours_A": {"Cu": [2.29, 2.33, 2.34, 2.48, 2.53, 2.56, 2.65]}, "next_atom_beyond_those_A": 3.02, "Voronoi_volume_A3": 13.5, "Bader_charge_e": 1.68}, "top_over_its_two_ends_eV": {"r²SCAN": [0.24, 0.23]}, "top_over_the_lowest_form_eV": {"r²SCAN": 0.78}}, {"hop": 3, "between_forms": ["E", "one that isn't listed"], "atoms_that_move_A": [["Cu", 2.46]], "Cu_at_the_top": {"height_A": 2.42, "neighbours_A": {"Cu": [2.35, 2.42, 2.44, 2.56, 2.61, 2.64, 2.81, 2.88], "Al": [2.41]}, "next_atom_beyond_those_A": 3.3, "Voronoi_volume_A3": 14.3, "Bader_charge_e": -0.16}, "top_over_the_lowest_form_eV": {"r²SCAN": 1.51}}, {"hop": 4, "between_forms": ["E", "F"], "atoms_that_move_A": [["Al", 2.5]], "Al_at_the_top": {"height_A": 2.49, "neighbours_A": {"Cu": [2.32, 2.32, 2.38, 2.38, 2.43, 2.57, 2.63, 2.79]}, "next_atom_beyond_those_A": 3.24, "Voronoi_volume_A3": 13.8, "Bader_charge_e": 1.83}, "top_over_its_two_ends_eV": {"r²SCAN": [0.69, 0.59]}, "top_over_the_lowest_form_eV": {"r²SCAN": 1.56}}], "lowest_route_along_[001]": {"hops_in_a_repeat": 12, "repeat_A": {"[001]": 3.57, "[1-50]": 0.0}, "highest_hop": 2, "migration_barrier_eV": {"r²SCAN": 0.78, "PBEsol": 0.82, "RPBE": 0.61}}, "lowest_route_along_[1-50]": {"hops_in_a_repeat": 21, "repeat_A": {"[001]": 0.0, "[1-50]": 9.12}, "highest_hop": 4, "migration_barrier_eV": {"r²SCAN": 1.56, "PBEsol": 1.64, "RPBE": 1.27}}}, {"defect": "Al as an interstitial, or on a site beside an interstitial Cu atom", "searched": {"PET-MAD": {"starts": 169, "forms": 133, "paths": 750}, "r²SCAN": {"forms": 20, "paths": 14, "further_tops_looked_at": 8}}, "forms": [{"form": "A", "Al": {"height_A": 0.01, "neighbours_A": {"Cu": [2.53, 2.6, 2.62, 2.62, 2.65, 2.65, 2.82, 2.83, 2.86, 2.87, 2.96, 2.97, 3.09, 3.13]}, "next_atom_beyond_those_A": 3.36, "Voronoi_volume_A3": 14.5, "from_the_nearest_Cu_site_A": 0.12, "Bader_charge_e": 1.35}, "Cu_atom_farthest_off_a_site": {"height_A": 0.04, "neighbours_A": {"Cu": [2.31, 2.34, 2.35, 2.35, 2.36, 2.36, 2.36, 2.52, 2.55, 2.66, 2.74]}, "next_atom_beyond_those_A": 3.64, "Voronoi_volume_A3": 10.5, "from_the_nearest_Cu_site_A": 1.84}, "Al_to_that_A": 4.16, "host_atoms_well_off_their_sites": 1, "over_the_lowest_form_eV": {"r²SCAN": 0.0}}, {"form": "B", "Al": {"height_A": 0.01, "neighbours_A": {"Cu": [2.31, 2.44, 2.45, 2.61, 2.61]}, "next_atom_beyond_those_A": 2.88, "Voronoi_volume_A3": 14.0, "from_the_nearest_Cu_site_A": 0.42, "Bader_charge_e": 1.57}, "Cu_atom_farthest_off_a_site": {"height_A": 0.0, "neighbours_A": {"Al": [2.31], "Cu": [2.34, 2.34, 2.36, 2.36, 2.36, 2.37, 2.5, 2.5, 2.71, 2.72]}, "next_atom_beyond_those_A": 3.58, "Voronoi_volume_A3": 10.4, "from_the_nearest_Cu_site_A": 1.9}, "Al_to_that_A": 2.31, "host_atoms_well_off_their_sites": 1, "over_the_lowest_form_eV": {"r²SCAN": 0.05}}, {"form": "C", "Al": {"height_A": 0.0, "neighbours_A": {"Cu": [2.54, 2.54, 2.56, 2.56, 2.63, 2.64, 2.64, 2.65, 2.66, 2.66, 2.67, 2.68]}, "next_atom_beyond_those_A": 3.46, "Voronoi_volume_A3": 12.7, "from_the_nearest_Cu_site_A": 0.07, "Bader_charge_e": 1.48}, "Cu_atom_farthest_off_a_site": {"height_A": 0.06, "neighbours_A": {"Cu": [2.3, 2.34, 2.34, 2.35, 2.37, 2.37, 2.38, 2.52, 2.54, 2.64, 2.78]}, "next_atom_beyond_those_A": 3.65, "Voronoi_volume_A3": 10.5, "from_the_nearest_Cu_site_A": 1.83}, "Al_to_that_A": 6.53, "host_atoms_well_off_their_sites": 1, "over_the_lowest_form_eV": {"r²SCAN": 0.08}}, {"form": "D", "Al": {"height_A": 0.0, "neighbours_A": {"Cu": [2.49, 2.5, 2.51, 2.51, 2.54, 2.54, 2.54, 2.55, 2.55, 2.55, 2.55, 2.56]}, "next_atom_beyond_those_A": 3.56, "Voronoi_volume_A3": 11.5, "from_the_nearest_Cu_site_A": 0.04, "Bader_charge_e": 1.81}, "Cu_atom_farthest_off_a_site": {"height_A": 0.08, "neighbours_A": {"Cu": [2.3, 2.33, 2.34, 2.35, 2.36, 2.37, 2.37, 2.52, 2.52, 2.62, 2.79]}, "next_atom_beyond_those_A": 3.65, "Voronoi_volume_A3": 10.4, "from_the_nearest_Cu_site_A": 1.83}, "Al_to_that_A": 5.07, "host_atoms_well_off_their_sites": 1, "over_the_lowest_form_eV": {"r²SCAN": 0.19}}, {"form": "E", "Al": {"height_A": 1.09, "neighbours_A": {"Cu": [2.37, 2.38, 2.39, 2.42, 2.5, 2.53, 2.57, 2.61, 2.64]}, "next_atom_beyond_those_A": 2.91, "Voronoi_volume_A3": 12.4, "from_the_nearest_Cu_site_A": 0.34, "Bader_charge_e": 1.76}, "Cu_atom_farthest_off_a_site": {"height_A": 0.07, "neighbours_A": {"Cu": [2.32, 2.34, 2.35, 2.35, 2.37, 2.38, 2.52, 2.55, 2.65, 2.76], "Al": [2.42]}, "next_atom_beyond_those_A": 3.66, "Voronoi_volume_A3": 10.6, "from_the_nearest_Cu_site_A": 1.83}, "Al_to_that_A": 2.42, "host_atoms_well_off_their_sites": 1, "over_the_lowest_form_eV": {"r²SCAN": 0.19}}, {"form": "F", "Al": {"height_A": 1.09, "neighbours_A": {"Cu": [2.37, 2.39, 2.4, 2.42, 2.5, 2.52, 2.56, 2.62, 2.63]}, "next_atom_beyond_those_A": 2.92, "Voronoi_volume_A3": 12.4, "from_the_nearest_Cu_site_A": 0.31, "Bader_charge_e": 1.76}, "Cu_atom_farthest_off_a_site": {"height_A": 0.07, "neighbours_A": {"Cu": [2.32, 2.34, 2.35, 2.36, 2.37, 2.38, 2.52, 2.55, 2.65, 2.77], "Al": [2.42]}, "next_atom_beyond_those_A": 3.66, "Voronoi_volume_A3": 10.6, "from_the_nearest_Cu_site_A": 1.83}, "Al_to_that_A": 2.42, "host_atoms_well_off_their_sites": 1, "over_the_lowest_form_eV": {"r²SCAN": 0.2}}, {"form": "G", "Al": {"height_A": 0.01, "neighbours_A": {"Cu": [2.34, 2.38, 2.38, 2.39, 2.39, 2.39, 2.39, 2.54, 2.55, 2.69, 2.7]}, "next_atom_beyond_those_A": 3.67, "Voronoi_volume_A3": 10.7, "from_the_nearest_Cu_site_A": 1.82, "Bader_charge_e": 1.85}, "over_the_lowest_form_eV": {"r²SCAN": 0.38}}, {"form": "H", "Al": {"height_A": 1.59, "neighbours_A": {"Cu": [2.39, 2.42, 2.42, 2.43, 2.48, 2.49, 2.49, 2.51, 2.57, 2.73, 2.96]}, "next_atom_beyond_those_A": 3.19, "Voronoi_volume_A3": 12.2, "from_the_nearest_Cu_site_A": 0.18, "Bader_charge_e": 1.84}, "Cu_atom_farthest_off_a_site": {"height_A": 0.03, "neighbours_A": {"Cu": [2.33, 2.34, 2.35, 2.36, 2.36, 2.37, 2.5, 2.69, 2.75, 2.77], "Al": [2.39]}, "next_atom_beyond_those_A": 3.58, "Voronoi_volume_A3": 10.8, "from_the_nearest_Cu_site_A": 1.8}, "Al_to_that_A": 2.39, "host_atoms_well_off_their_sites": 4, "over_the_lowest_form_eV": {"r²SCAN": 1.55}}], "lowest_form_over_the_lowest_state_of_Al_here_eV": {"r²SCAN": 0.23, "PBEsol": 0.24, "RPBE": 0.21}, "main_hops": [{"hop": 1, "between_forms": ["G", "E"], "atoms_that_move_A": [["Cu", 2.0], ["Al", 1.89]], "Al_at_the_top": {"height_A": 0.44, "neighbours_A": {"Cu": [2.33, 2.36, 2.37, 2.42, 2.42, 2.5, 2.51, 2.59, 2.64, 2.88, 2.98]}, "next_atom_beyond_those_A": 3.3, "Voronoi_volume_A3": 11.9, "Bader_charge_e": 1.8}, "top_over_its_two_ends_eV": {"r²SCAN": [0.09, 0.28]}, "top_over_the_lowest_form_eV": {"r²SCAN": 0.47}}, {"hop": 2, "between_forms": ["G", "F"], "atoms_that_move_A": [["Cu", 2.03], ["Al", 1.91]], "Al_at_the_top": {"height_A": 0.44, "neighbours_A": {"Cu": [2.34, 2.36, 2.37, 2.42, 2.42, 2.49, 2.52, 2.58, 2.63, 2.87, 2.99]}, "next_atom_beyond_those_A": 3.29, "Voronoi_volume_A3": 11.9, "Bader_charge_e": 1.81}, "top_over_its_two_ends_eV": {"r²SCAN": [0.1, 0.28]}, "top_over_the_lowest_form_eV": {"r²SCAN": 0.47}}, {"hop": 3, "between_forms": ["F", "E"], "atoms_that_move_A": [["Cu", 2.03], ["Cu", 2.03]], "Cu_at_the_top": {"height_A": 0.6, "neighbours_A": {"Cu": [2.33, 2.35, 2.35, 2.45, 2.48, 2.55, 2.65, 2.77, 2.77], "Al": [2.35]}, "next_atom_beyond_those_A": 3.11, "Voronoi_volume_A3": 12.0, "Bader_charge_e": -0.29}, "top_over_its_two_ends_eV": {"r²SCAN": [0.3, 0.31]}, "top_over_the_lowest_form_eV": {"r²SCAN": 0.5}}, {"hop": 4, "between_forms": ["H", "D"], "atoms_that_move_A": [["Al", 2.45], ["Cu", 2.25]], "Al_at_the_top": {"height_A": 1.22, "neighbours_A": {"Cu": [2.35, 2.35, 2.35, 2.36, 2.43, 2.43, 2.67, 2.74, 2.75, 2.83]}, "next_atom_beyond_those_A": 3.22, "Voronoi_volume_A3": 12.8, "Bader_charge_e": 1.86}, "top_over_its_two_ends_eV": {"r²SCAN": [0.18, 1.54]}, "top_over_the_lowest_form_eV": {"r²SCAN": 1.73}}], "lowest_route_along_[001]": {"hops_in_a_repeat": 3, "repeat_A": {"[001]": 3.58, "[1-50]": 0.0}, "highest_hop": 3, "migration_barrier_eV": {"r²SCAN": 0.5, "PBEsol": 0.55, "RPBE": 0.33}}, "lowest_route_along_[1-50]": {"hops_in_a_repeat": 15, "repeat_A": {"[001]": 0.0, "[1-50]": 9.12}, "highest_hop": 4, "migration_barrier_eV": {"r²SCAN": 1.73, "PBEsol": 1.82, "RPBE": 1.42}}}], "result": {"in the perfect crystal": {"carried_in_r²SCAN_by": "Al in place of Cu, with one Cu vacancy", "activation_energy_eV": {"r²SCAN": 1.88, "PBEsol": 1.98, "RPBE": 1.63}}, "along [001]": {"carried_in_r²SCAN_by": "Al as an interstitial, or on a site beside an interstitial Cu atom", "activation_energy_eV": {"r²SCAN": 0.73, "PBEsol": 0.79, "RPBE": 0.54}}, "along [1-50]": {"carried_in_r²SCAN_by": "Al in place of Cu, with one Cu vacancy", "activation_energy_eV": {"r²SCAN": 1.87, "PBEsol": 1.97, "RPBE": 1.52}}, "segregation_energy_eV_negative_if_bound": {"r²SCAN": -0.18, "PBEsol": -0.25, "RPBE": -0.09}, "easiest_top_over_the_lowest_state_in_the_perfect_crystal_eV": {"r²SCAN": 0.55, "PBEsol": 0.53, "RPBE": 0.46}, "easiest_direction_less_the_perfect_crystal_eV": {"r²SCAN": -1.15, "PBEsol": -1.19, "RPBE": -1.09}, "agreement": "The methods agree on the sign. In r²SCAN, PBEsol and RPBE the activation energy is lower along the boundary. They span 0.10 eV, or 8% of the largest.", "with_the_segregation_energy_counted": {"about": "That difference plus the segregation energy is the change in the activation energy of the flux of Al, while it's dilute and in equilibrium with the perfect crystal. A strongly bound one soon fills its sites, and then gains less.", "easiest_direction_less_the_perfect_crystal_eV": {"r²SCAN": -1.33, "PBEsol": -1.45, "RPBE": -1.18}, "agreement": "The methods agree on the sign. In r²SCAN, PBEsol and RPBE that flux has a lower activation energy along the boundary. They span 0.27 eV, or 19% of the largest."}, "log10_rates": {"about": "The common logarithm of (kT/h) exp(−E/kT), per second, with that activation energy as E. The prefactor is assumed, and entropies and correlation are left out, so it may be off by a few powers of ten.", "at_100_C": {"easiest direction": {"r²SCAN": 3.0, "PBEsol": 2.2, "RPBE": 5.6, "spread": 3.4}, "perfect crystal": {"r²SCAN": -12.5, "PBEsol": -13.9, "RPBE": -9.1, "spread": 4.8}}, "at_400_C": {"easiest direction": {"r²SCAN": 7.7, "PBEsol": 7.2, "RPBE": 9.1, "spread": 1.9}, "perfect crystal": {"r²SCAN": -0.9, "PBEsol": -1.7, "RPBE": 0.9, "spread": 2.6}}}}, "structures": {"of": "Al as an interstitial, or on a site beside an interstitial Cu atom, at the boundary, relaxed in r²SCAN", "cell_A": [[10.727, 0.0, 0.0], [0.0, 9.1162, 0.0], [0.0, 0.0, 24.288]], "boundary_at_z_A": 12.14, "symbols": "Cu Cu Cu Cu Cu Cu Cu Cu Cu Cu Cu Cu Cu Cu Cu Cu Cu Cu Cu Cu Cu Cu Cu Cu Cu Cu Cu Cu Cu Cu Cu Cu Cu Cu Cu Cu Cu Cu Cu Cu Cu Cu Cu Cu Cu Cu Cu Cu Cu Cu Cu Cu Cu Cu Cu Cu Cu Cu Cu Cu Cu Cu Cu Cu Cu Cu Cu Cu Cu Cu Cu Cu Cu Cu Cu Cu Cu Cu Cu Cu Cu Cu Cu Cu Cu Cu Cu Cu Cu Cu Cu Cu Cu Cu Cu Cu Cu Cu Cu Cu Cu Cu Cu Cu Cu Cu Cu Cu Cu Cu Cu Cu Cu Cu Cu Cu Cu Cu Cu Cu Cu Cu Cu Cu Cu Cu Cu Cu Cu Cu Cu Cu Cu Cu Cu Cu Cu Cu Cu Cu Cu Cu Cu Cu Cu Cu Cu Cu Cu Cu Cu Cu Cu Cu Cu Cu Cu Cu Cu Cu Cu Cu Cu Cu Cu Cu Cu Cu Cu Cu Cu Cu Cu Cu Cu Cu Cu Cu Cu Cu Cu Cu Cu Cu Cu Cu Cu Cu Cu Cu Cu Cu Cu Cu Cu Cu Cu Cu Cu Cu Cu Cu Cu Cu Al", "lowest_form_A": [[2.68, 0.61, 0.0], [0.89, 7.96, 0.0], [2.68, 6.13, 0.0], [0.89, 4.29, 0.0], [2.68, 2.72, 1.16], [0.89, 0.92, 1.52], [2.68, 8.12, 1.77], [0.89, 6.4, 1.9], [0.89, 6.4, 22.39], [2.68, 8.12, 22.52], [0.89, 0.92, 22.77], [2.68, 2.72, 23.13], [6.26, 0.61, 0.0], [4.47, 7.96, 0.0], [6.26, 6.13, 0.0], [4.47, 4.29, 0.0], [6.26, 2.72, 1.16], [4.47, 0.92, 1.52], [6.26, 8.12, 1.77], [4.47, 6.4, 1.9], [4.47, 6.4, 22.39], [6.26, 8.12, 22.52], [4.47, 0.92, 22.77], [6.26, 2.72, 23.13], [9.83, 0.61, 0.0], [8.04, 7.96, 0.0], [9.83, 6.13, 0.0], [8.04, 4.29, 0.0], [9.83, 2.72, 1.16], [8.04, 0.92, 1.52], [9.83, 8.12, 1.77], [8.04, 6.4, 1.9], [8.04, 6.4, 22.39], [9.83, 8.12, 22.52], [8.04, 0.92, 22.77], [9.83, 2.72, 23.13], [2.68, 4.81, 2.24], [0.9, 3.08, 2.74], [2.68, 1.22, 3.14], [0.9, 8.52, 3.48], [2.69, 6.79, 3.8], [0.9, 5.12, 4.1], [2.69, 3.38, 4.43], [0.9, 1.59, 4.8], [2.69, 8.92, 5.19], [0.9, 7.16, 5.56], [2.7, 5.42, 5.9], [0.9, 3.68, 6.19], [2.69, 1.96, 6.52], [0.9, 0.2, 6.89], [2.69, 7.53, 7.27], [0.9, 5.72, 7.61], [2.68, 3.99, 8.0], [0.9, 2.32, 8.31], [2.69, 0.6, 8.62], [0.9, 7.9, 8.93], [2.62, 6.04, 9.3], [0.89, 4.29, 9.89], [2.66, 2.68, 10.23], [0.9, 0.96, 10.35], [2.67, 8.23, 10.6], [0.89, 6.41, 10.97], [0.9, 8.49, 12.15], [2.68, 1.1, 12.15], [0.89, 2.87, 12.15], [4.25, 6.38, 10.95], [0.87, 6.39, 13.31], [2.67, 8.2, 13.69], [0.9, 0.94, 13.95], [2.66, 2.67, 14.07], [0.89, 4.28, 14.4], [2.62, 6.02, 14.96], [0.9, 7.88, 15.35], [2.68, 0.58, 15.67], [0.9, 2.31, 15.98], [2.68, 3.97, 16.29], [0.9, 5.7, 16.67], [2.69, 7.51, 17.01], [0.9, 0.19, 17.4], [2.69, 1.94, 17.77], [0.9, 3.67, 18.1], [2.7, 5.41, 18.38], [0.9, 7.15, 18.73], [2.69, 8.9, 19.1], [0.9, 1.58, 19.49], [2.69, 3.38, 19.86], [0.9, 5.11, 20.19], [2.69, 6.78, 20.49], [0.9, 8.51, 20.82], [2.68, 1.21, 21.14], [0.89, 3.08, 21.55], [2.68, 4.81, 22.05], [6.26, 4.81, 2.23], [4.47, 3.08, 2.73], [6.26, 1.22, 3.15], [4.48, 8.51, 3.48], [6.26, 6.79, 3.8], [4.48, 5.12, 4.1], [6.26, 3.39, 4.43], [4.48, 1.6, 4.81], [6.26, 8.92, 5.21], [4.49, 7.16, 5.59], [6.26, 5.42, 5.92], [4.48, 3.7, 6.21], [6.26, 1.98, 6.52], [4.48, 0.2, 6.9], [6.26, 7.52, 7.34], [4.49, 5.73, 7.72], [6.26, 4.01, 8.06], [4.47, 2.34, 8.32], [6.26, 0.65, 8.58], [4.45, 7.9, 8.96], [6.27, 6.05, 9.51], [4.45, 4.28, 9.9], [6.27, 2.71, 10.24], [4.47, 1.0, 10.36], [6.27, 8.36, 10.49], [6.28, 6.66, 12.11], [4.51, 8.49, 12.14], [6.28, 1.19, 12.16], [4.39, 2.88, 12.15], [6.29, 4.36, 12.34], [4.29, 6.36, 13.33], [6.27, 8.32, 13.79], [4.46, 0.96, 13.95], [6.27, 2.63, 14.14], [4.47, 4.26, 14.4], [6.28, 6.02, 14.77], [4.45, 7.88, 15.33], [6.26, 0.6, 15.72], [4.46, 2.31, 15.99], [6.26, 4.0, 16.26], [4.49, 5.71, 16.57], [6.26, 7.5, 16.96], [4.47, 0.18, 17.39], [6.26, 1.96, 17.77], [4.48, 3.69, 18.08], [6.26, 5.41, 18.37], [4.48, 7.14, 18.7], [6.26, 8.9, 19.08], [4.47, 1.58, 19.48], [6.26, 3.38, 19.86], [4.47, 5.11, 20.19], [6.26, 6.78, 20.49], [4.47, 8.51, 20.81], [6.26, 1.21, 21.14], [4.47, 3.08, 21.55], [6.26, 4.81, 22.06], [9.83, 4.81, 2.24], [8.04, 3.08, 2.73], [9.83, 1.22, 3.14], [8.04, 8.51, 3.48], [9.83, 6.79, 3.8], [8.04, 5.12, 4.1], [9.83, 3.38, 4.43], [8.04, 1.6, 4.81], [9.83, 8.92, 5.19], [8.04, 7.16, 5.59], [9.82, 5.42, 5.9], [8.04, 3.7, 6.21], [9.84, 1.96, 6.52], [8.05, 0.2, 6.9], [9.84, 7.54, 7.27], [8.03, 5.73, 7.71], [9.85, 3.98, 8.0], [8.06, 2.33, 8.31], [9.84, 0.6, 8.61], [8.08, 7.9, 8.96], [9.91, 6.05, 9.29], [8.09, 4.28, 9.89], [9.86, 2.67, 10.22], [8.07, 0.99, 10.36], [9.86, 8.23, 10.59], [8.31, 6.36, 10.95], [8.03, 8.47, 12.14], [9.85, 1.09, 12.15], [8.18, 2.9, 12.15], [9.95, 4.74, 12.11], [8.29, 6.33, 13.32], [9.86, 8.2, 13.7], [8.08, 0.96, 13.95], [9.86, 2.66, 14.08], [8.08, 4.25, 14.41], [9.9, 6.03, 15.0], [8.08, 7.87, 15.33], [9.85, 0.57, 15.68], [8.06, 2.3, 15.99], [9.84, 3.97, 16.29], [8.03, 5.71, 16.59], [9.84, 7.52, 17.02], [8.05, 0.18, 17.39], [9.84, 1.94, 17.77], [8.04, 3.69, 18.09], [9.82, 5.41, 18.39], [8.04, 7.14, 18.71], [9.83, 8.9, 19.1], [8.04, 1.58, 19.48], [9.83, 3.38, 19.86], [8.04, 5.11, 20.19], [9.83, 6.78, 20.49], [8.04, 8.51, 20.81], [9.83, 1.21, 21.14], [8.04, 3.08, 21.55], [9.83, 4.81, 22.05], [2.59, 4.75, 12.15]], "top_of_the_easiest_route_A": [[2.68, 0.61, 0.0], [0.89, 7.96, 0.0], [2.68, 6.13, 0.0], [0.89, 4.29, 0.0], [2.68, 2.72, 1.16], [0.89, 0.92, 1.52], [2.68, 8.12, 1.77], [0.89, 6.4, 1.9], [0.89, 6.4, 22.39], [2.68, 8.12, 22.52], [0.89, 0.92, 22.77], [2.68, 2.72, 23.13], [6.26, 0.61, 0.0], [4.47, 7.96, 0.0], [6.26, 6.13, 0.0], [4.47, 4.29, 0.0], [6.26, 2.72, 1.16], [4.47, 0.92, 1.52], [6.26, 8.12, 1.77], [4.47, 6.4, 1.9], [4.47, 6.4, 22.39], [6.26, 8.12, 22.52], [4.47, 0.92, 22.77], [6.26, 2.72, 23.13], [9.83, 0.61, 0.0], [8.04, 7.96, 0.0], [9.83, 6.13, 0.0], [8.04, 4.29, 0.0], [9.83, 2.72, 1.16], [8.04, 0.92, 1.52], [9.83, 8.12, 1.77], [8.04, 6.4, 1.9], [8.04, 6.4, 22.39], [9.83, 8.12, 22.52], [8.04, 0.92, 22.77], [9.83, 2.72, 23.13], [2.68, 4.8, 2.23], [0.89, 3.06, 2.74], [2.68, 1.19, 3.14], [0.9, 8.49, 3.47], [2.68, 6.75, 3.78], [0.89, 5.08, 4.09], [2.68, 3.34, 4.42], [0.9, 1.54, 4.8], [2.69, 8.86, 5.18], [0.91, 7.1, 5.56], [2.69, 5.36, 5.87], [0.91, 3.63, 6.18], [2.69, 1.88, 6.52], [0.92, 0.11, 6.9], [2.69, 7.44, 7.29], [0.94, 5.66, 7.64], [2.69, 3.92, 7.99], [0.93, 2.22, 8.28], [2.69, 0.48, 8.64], [0.92, 7.8, 9.0], [2.69, 5.96, 9.44], [0.94, 4.21, 9.82], [2.69, 2.6, 10.18], [0.93, 0.87, 10.34], [2.7, 8.08, 10.68], [0.85, 6.3, 11.05], [0.88, 8.48, 12.17], [2.69, 1.09, 12.14], [0.98, 2.9, 12.1], [2.68, 4.8, 12.14], [0.97, 6.45, 13.38], [2.68, 8.27, 13.71], [0.91, 1.07, 13.92], [2.69, 2.77, 14.03], [0.9, 4.34, 14.41], [2.68, 6.09, 15.0], [0.93, 7.98, 15.39], [2.69, 0.68, 15.67], [0.9, 2.39, 15.97], [2.69, 4.03, 16.27], [0.92, 5.77, 16.67], [2.69, 7.59, 17.04], [0.89, 0.28, 17.4], [2.68, 2.0, 17.77], [0.89, 3.73, 18.09], [2.69, 5.45, 18.4], [0.89, 7.21, 18.73], [2.68, 8.96, 19.11], [0.89, 1.63, 19.49], [2.68, 3.41, 19.86], [0.89, 5.14, 20.18], [2.68, 6.81, 20.49], [0.89, 8.54, 20.81], [2.68, 1.24, 21.15], [0.89, 3.1, 21.56], [2.68, 4.82, 22.05], [6.26, 4.8, 2.23], [4.47, 3.06, 2.74], [6.26, 1.19, 3.14], [4.47, 8.49, 3.47], [6.26, 6.76, 3.79], [4.47, 5.08, 4.09], [6.26, 3.34, 4.43], [4.47, 1.54, 4.8], [6.25, 8.86, 5.19], [4.46, 7.1, 5.56], [6.26, 5.36, 5.9], [4.46, 3.63, 6.18], [6.25, 1.87, 6.52], [4.46, 0.11, 6.9], [6.24, 7.45, 7.28], [4.44, 5.66, 7.64], [6.24, 3.9, 7.96], [4.45, 2.22, 8.28], [6.25, 0.47, 8.61], [4.46, 7.79, 9.0], [6.21, 5.94, 9.31], [4.45, 4.21, 9.82], [6.24, 2.52, 10.07], [4.46, 0.87, 10.34], [6.29, 8.12, 10.63], [4.54, 6.29, 11.05], [4.51, 8.48, 12.18], [6.26, 1.14, 12.12], [4.4, 2.9, 12.11], [6.22, 4.42, 11.61], [4.37, 6.45, 13.39], [6.21, 8.41, 13.81], [4.47, 1.07, 13.92], [6.31, 2.81, 13.98], [4.48, 4.34, 14.4], [6.22, 6.16, 15.02], [4.44, 7.98, 15.38], [6.28, 0.73, 15.7], [4.48, 2.39, 15.97], [6.27, 4.06, 16.23], [4.46, 5.78, 16.65], [6.27, 7.62, 17.01], [4.48, 0.28, 17.4], [6.27, 2.03, 17.76], [4.48, 3.73, 18.09], [6.26, 5.46, 18.37], [4.48, 7.21, 18.72], [6.27, 8.97, 19.1], [4.48, 1.63, 19.49], [6.26, 3.42, 19.86], [4.48, 5.14, 20.19], [6.26, 6.81, 20.48], [4.47, 8.54, 20.81], [6.26, 1.24, 21.15], [4.47, 3.1, 21.56], [6.26, 4.82, 22.06], [9.83, 4.8, 2.23], [8.05, 3.06, 2.74], [9.83, 1.19, 3.14], [8.05, 8.49, 3.48], [9.83, 6.76, 3.79], [8.05, 5.08, 4.1], [9.84, 3.34, 4.43], [8.05, 1.54, 4.8], [9.85, 8.86, 5.19], [8.05, 7.1, 5.57], [9.85, 5.36, 5.9], [8.05, 3.63, 6.19], [9.85, 1.87, 6.52], [8.05, 0.11, 6.87], [9.86, 7.45, 7.28], [8.05, 5.66, 7.66], [9.86, 3.9, 7.96], [8.05, 2.18, 8.26], [9.86, 0.47, 8.61], [8.06, 7.84, 8.91], [9.9, 5.94, 9.31], [8.06, 4.13, 9.76], [9.87, 2.53, 10.08], [8.06, 0.86, 10.35], [9.82, 8.12, 10.63], [9.79, 2.82, 13.98], [8.05, 8.43, 12.25], [9.85, 1.14, 12.12], [8.06, 2.87, 12.06], [9.29, 6.36, 12.8], [6.74, 6.38, 12.74], [9.91, 8.4, 13.81], [8.06, 1.05, 13.92], [9.9, 4.45, 11.6], [8.04, 4.6, 14.21], [9.89, 6.16, 15.05], [8.06, 7.93, 15.28], [9.83, 0.72, 15.69], [8.05, 2.46, 15.9], [9.84, 4.06, 16.24], [8.05, 5.78, 16.62], [9.83, 7.62, 17.02], [8.05, 0.28, 17.37], [9.82, 2.03, 17.76], [8.05, 3.74, 18.07], [9.83, 5.46, 18.37], [8.05, 7.21, 18.71], [9.83, 8.97, 19.1], [8.05, 1.63, 19.49], [9.83, 3.42, 19.86], [8.05, 5.14, 20.18], [9.83, 6.81, 20.48], [8.05, 8.54, 20.82], [9.83, 1.24, 21.15], [8.04, 3.1, 21.56], [9.83, 4.82, 22.06], [8.06, 6.27, 10.8]]}, "run_times": ["search for forms and paths on the learned potential PET-MAD, 21 runs (107 to 205 atoms): 2 to 5,005 s each on 8 vCPUs (AMD EPYC, AMD EPYC 9755, Intel Xeon).", "search for forms and paths on the learned potential PET-MAD, 3 runs (203 to 205 atoms): 46 to 10,423 s each on 16 vCPUs (AMD EPYC 9755, Intel Xeon).", "r²SCAN relaxations of forms, paths and saddles in the DFT code, 67 runs (203 to 205 atoms): 117 to 4,944 s each on 16 vCPUs (AMD EPYC, AMD EPYC 9755, Intel Xeon, Intel Xeon 6975P-C).", "r²SCAN single point, with a search for lower electronic states, in the DFT code, 25 runs (107 to 205 atoms): 43 to 59 s each on one H100.", "PBEsol stresses of the perfect crystal, for its lattice, in the DFT code (1 atoms): 4 s on 16 vCPUs (AMD EPYC).", "PBEsol single point, with a search for lower electronic states, in the DFT code, 13 runs (203 to 205 atoms): 30 to 42 s each on one H100.", "RPBE stresses of the perfect crystal, for its lattice, in the DFT code (1 atoms): 5 s on 16 vCPUs (AMD EPYC).", "RPBE single point, with a search for lower electronic states, in the DFT code, 13 runs (203 to 205 atoms): 32 to 49 s each on one H100.", "r²SCAN relaxations of forms, paths and saddles in the DFT code, 10 runs (205 atoms): 10 to 33 s each on one H100.", "force constants on the learned potential PET-MAD, from which DFT's optimiser starts, 9 runs (205 atoms): 61 to 105 s each on 8 vCPUs (AMD EPYC 9755).", "r²SCAN single point, with a search for lower electronic states, in the DFT code, 5 runs (107 to 204 atoms): 30 to 47 s each on one H200.", "PBEsol single point, with a search for lower electronic states, in the DFT code (204 atoms): 31 s on one H200.", "RPBE single point, with a search for lower electronic states, in the DFT code (204 atoms): 33 s on one H200.", "r²SCAN relaxations of forms, paths and saddles in the DFT code, 8 runs (107 to 108 atoms): 97 to 443 s each on 8 vCPUs (AMD EPYC).", "PBEsol single point, with a search for lower electronic states, in the DFT code, 5 runs (107 to 108 atoms): 311 to 351 s each on 8 vCPUs (AMD EPYC).", "RPBE single point, with a search for lower electronic states, in the DFT code, 5 runs (107 to 108 atoms): 339 to 349 s each on 8 vCPUs (AMD EPYC).", "r²SCAN single point, with a search for lower electronic states, in the DFT code (108 atoms): 371 s on 16 vCPUs (AMD EPYC)."]}